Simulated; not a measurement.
{"material": "P4/mmm TiAl(101) on Cmcm Al₂TiO₅(011)", "family": "metals on semiconductors and insulators", "design": {"substrate": "Al2TiO5", "film": "TiAl", "fit": 1}, "method": "One abrupt interface between two stoichiometric slabs in vacuum, at 0 K, with the film strained to the substrate. Indices are on the axes of each space group's standard setting. Each crystal was relaxed beforehand in r²SCAN+rVV10 in VASP. The learned potential PET-MAD ranked its faces and endings, and with D3 chose the arrangement, and but for magnetic metals and some other magnets set the film's thinning and inner displacements and each slab's far face, which DFT holds as they are. r²SCAN+rVV10 in our DFT code (PAW, 480 eV, dipole correction) relaxed up to 6 Å on each side of the interface, and the same atoms of each slab alone, for up to three pairs of endings. The values are those of the pair with the highest work of separation less the cost of its two cuts, which is the potential's less what the bare slabs gain in DFT. Band edges are those of the unstrained bulk crystals in HSE06, plus any spin–orbit shift from r²SCAN in VASP, lined up by the atoms' potentials in each slab's middle, and followed to the interface along any field there.", "check_against_measurements": {"summary": "The barriers were compared with published measurements on 249 pairs, whatever face was measured and with a pair's two barriers related by its measured gap, and were 0.45 eV off for electrons and 0.53 for holes (root mean square), with the largest misses on wide gaps. Their differences between two substrates under one metal beat predicting none, though for electrons only narrowly without the gaps of over 5 eV, but those between two metals on one substrate didn't: they were 0.44 eV off against 0.38, though 70% of those measured at 0.2 eV or more had the right sign. The works were compared with those of 62 pairs, mostly from liquid drops on ceramics or glass and then raised by 28% (the median by which the solid metals' calculated surface energies exceed their liquids' measured surface tensions), and were 0.76 J/m² too high on average, most of all on nitrides, SiC and diamond, and their differences were worse than predicting none (1.04 against 0.54 J/m²). The dipole is unchecked. Where two metals' barriers were calculated to differ by 0.65 eV or more, the measured difference was typically a third of that, so a ranking of metals is the calculation's, and may not hold in real contacts. The 25 electron barriers that were calculated at 0.6 eV or less, with 1.5 eV or more for holes, were 0.5 eV too low on average. About a fifth of the library was added after this comparison: most of its magnets, ordered alloys and semimetals, every crystal of over 24 atoms, and those with Pr, Nd or a noble gas. Eleven electron barriers with those metals, seven of them Cr's, were then 0.77 eV off, or 0.43 without Cr on BN, which was 2.2 eV too low. Three more were stopped unfinished.", "properties": {"electron barrier": {"bar": "missed, with an error in a change of substrate of 0.63 eV, against a bar of 0.40 and 1.31 for predicting no change", "least_change_taken_as_resolved": "0.65 eV"}, "hole barrier": {"bar": "missed, with an error in a change of substrate of 0.80 eV, against a bar of 0.40 and 1.71 for predicting no change", "least_change_taken_as_resolved": "0.8 eV"}}, "failed": {"a barrier's change between two metals on one substrate": "an error of 0.44 eV, against a bar of 0.40 and 0.38 for predicting no change", "work of separation": "an error in a change of 1.04 J/m², against a bar of 0.45 and 0.54 for predicting no change"}}, "known_limit": "Against measurements of liquid metals on crystals with a gap, this method's works of separation did worse than predicting no change. They are those of ideal, clean faces, and can be many times the measured ones, above all on diamond, SiC and nitrides. Our DFT code often warns that a k-mesh, which is shifted off Γ, lacks the crystal's symmetry. For 107 bulk crystals with that warning, the HSE06 gaps were within 0.1 eV of VASP's. Its effect on the slabs is untested.", "warnings": ["Nothing tests how far the two crystals would react in time, or whether this interface could be grown. Other faces, endings or oxygen contents can give very different values."], "caution": "Some of these results are doubtful; see the notes after them.", "substrate": {"formula": "Al2TiO5", "space_group": "Cmcm", "lattice_lengths_A": [3.59, 9.327, 9.641], "face": "(011)", "cells_in_the_ending": 1, "outer_planes_before_relaxing": "O, AlTiO at 0.6 Å, O₂ at 1.0 Å, Al at 1.4 Å (the cut goes through a plane of O₂, and leaves it partly filled, with O)", "on_the_relaxed_bare_face": "each element's outermost atom lies at a depth of 0.0 Å for O, 0.5 Å for Ti and 0.7 Å for Al", "hse06_gap_eV": 4.72, "r2scan_rvv10_gap_without_spin_orbit_coupling_eV": 3.43, "spin_orbit_coupling_included": false, "bare_ionisation_energy_eV": 7.76, "bare_electron_affinity_eV": 3.04}, "film": {"formula": "TiAl", "space_group": "P4/mmm", "lattice_lengths_A": [2.806, 2.806, 4.061], "face": "(101)", "cells_in_the_ending": 1, "outer_planes_before_relaxing": "TiAl, TiAl at 2.3 Å", "on_the_relaxed_bare_face": "each element's outermost atom lies at a depth of 0.0 Å for Al and 0.1 Å for Ti", "note": "The lattice lengths are the unstrained crystal's, and the bare levels the strained film's.", "bare_work_function_eV": 4.39}, "fit": "7 cells of TiAl(101) on 2 of Al₂TiO₅(011), with [12-1] along [100], in 96.3 Å² and 262 atoms; the film is strained by +3.5% and −4.0% in the plane and +0.1% along its normal", "values": {"electron_barrier_eV": 0.58, "hole_barrier_eV": 4.14, "work_of_separation_J_per_m2": 0.94, "shortest_distance_across_A": 2.01, "interface_dipole_eV": 0.77}, "standard_errors": {"electron_barrier_eV": 0.2, "hole_barrier_eV": 0.2, "interface_dipole_eV": 0.2}, "definitions": {"electron_barrier_eV": "The substrate's conduction edge less the Fermi level.", "hole_barrier_eV": "The Fermi level less the substrate's valence edge.", "work_of_separation_J_per_m2": "The energy to part the interface into two relaxed slabs, with the film still strained.", "shortest_distance_across_A": "The shortest distance between an atom of the substrate and one of the film.", "interface_dipole_eV": "How far joining raises the film's levels against the substrate's, from where a common vacuum level puts them.", "standard_errors": "Rough allowances for tied endings, a field in a slab, charge in r²SCAN's bands or a semimetal's gap on the k-mesh. They aren't statistical, and leave out the method's own error."}, "search": ["the learned potential PET-MAD, with D3's dispersion, relaxed 32 placings, and has a work of separation of 1.13 J/m² for this one", "Al₂TiO₅ ends, before relaxing and in one cell of its face, in O, AlTiO at 0.6 Å, O₂ at 1.0 Å, Al at 1.4 Å (the cut goes through a plane of O₂, and leaves it partly filled, with O)", "TiAl ends, before relaxing and in one cell of its face, in TiAl, TiAl at 2.3 Å", "TiAl's (101) is (111) on the fcc-like axes that are often used for it"], "other_endings": [], "bonding": "shortest distance across 2.01 Å (Ti–O, the film's atom first); contacts within 1.17 times their covalent radii and 0.7 Å of both atoms' shortest: Ti–O 5.2 per nm² at 2.01–2.12 Å, Al–Ti 2.1 per nm² at 2.69–3.16 Å, Al–Al 1.0 per nm² at 2.82 Å", "structure": {"cell_A": [[7.18, 0.0, 0.0], [0.0, 13.414, 0.0], [0.0, 0.0, 44.8]], "symbols": "O Ti O Al O O Al O O Al O O Al O Ti O O Ti O Al O O Al O O Al O O Al O Ti O O Ti O Al O O Al O O Al O O Al O Ti O O Ti O Al O O Al O O Al O O Al O Ti O O Ti O Al O O Al O O Al O O Al O Ti O O Ti O Al O O Al O O Al O O Al O Ti O O Ti O Al O O Al O O Al O O Al O Ti O O Ti O Al O O Al O O Al O O Al O Ti O O Ti O Al O O Al O O Al O O Al O Ti O O Ti O Al O O Al O O Al O O Al O Ti O O Ti O Al O O Al O O Al O O Al O Ti O O Ti O Al O O Al O O Al O O Al O Ti O Ti Al Ti Al Ti Al Ti Al Ti Al Ti Al Ti Al Ti Al Ti Al Ti Al Ti Al Ti Al Ti Al Ti Al Ti Al Ti Al Ti Al Ti Al Ti Al Ti Al Ti Al Ti Al Ti Al Ti Al Ti Al Ti Al Ti Al Ti Al Ti Al Ti Al Ti Al Ti Al Ti Al Ti Al Ti Al", "substrate_atoms": 192, "positions_from_the_learned_potential_A": [[1.79, 4.04, 6.79], [7.18, 4.65, 7.29], [7.18, 6.42, 7.13], [1.8, 2.24, 7.52], [0.0, 2.46, 7.53], [1.79, 0.44, 7.7], [3.59, 7.83, 8.2], [3.59, 9.71, 8.25], [1.79, 8.04, 8.48], [1.79, 9.98, 8.8], [7.18, 4.51, 9.07], [1.79, 2.38, 9.37], [7.18, 2.61, 9.61], [1.79, 11.67, 9.48], [1.79, 0.11, 9.41], [0.0, 7.18, 10.06], [7.18, 0.66, 10.05], [1.8, 7.69, 10.6], [1.79, 9.51, 10.6], [3.59, 5.22, 10.73], [1.8, 5.6, 10.95], [3.59, 3.41, 11.23], [1.79, 11.2, 11.36], [1.79, 13.1, 11.7], [7.18, 11.37, 11.77], [7.18, 13.34, 12.1], [1.8, 7.67, 12.39], [3.59, 5.48, 12.66], [1.8, 5.85, 12.91], [3.59, 1.54, 12.99], [0.0, 3.38, 13.04], [1.8, 10.4, 13.37], [1.8, 3.9, 13.58], [0.0, 10.93, 13.91], [0.0, 12.76, 13.96], [1.8, 8.45, 14.04], [0.0, 8.82, 14.29], [1.8, 6.63, 14.56], [3.59, 0.97, 14.79], [3.59, 2.93, 15.13], [1.8, 1.2, 15.17], [1.8, 3.16, 15.51], [0.0, 10.92, 15.74], [1.8, 8.72, 16.02], [0.0, 9.09, 16.26], [1.8, 4.79, 16.34], [1.8, 6.62, 16.39], [0.0, 0.23, 16.72], [0.0, 7.14, 16.93], [1.8, 0.75, 17.26], [1.8, 2.59, 17.31], [3.59, 11.69, 17.39], [1.8, 12.07, 17.64], [3.59, 9.87, 17.91], [1.8, 4.21, 18.14], [1.8, 6.17, 18.48], [0.0, 4.44, 18.53], [0.0, 6.41, 18.86], [1.8, 0.74, 19.1], [3.59, 11.96, 19.37], [1.8, 12.34, 19.61], [3.59, 8.03, 19.69], [0.0, 9.86, 19.74], [1.8, 3.48, 20.08], [1.8, 10.38, 20.28], [0.0, 4.0, 20.61], [0.0, 5.83, 20.66], [1.8, 1.52, 20.74], [0.0, 1.9, 20.99], [1.78, 13.1, 21.27], [3.59, 7.45, 21.52], [3.6, 9.39, 21.9], [1.79, 7.66, 21.98], [1.79, 9.59, 22.27], [7.16, 4.0, 22.45], [1.8, 1.76, 22.71], [7.18, 2.16, 22.88], [1.8, 11.27, 23.08], [1.77, 13.1, 23.05], [7.17, 6.66, 23.68], [7.16, 0.14, 23.64], [1.81, 7.26, 24.22], [1.78, 9.1, 24.16], [3.61, 4.76, 23.98], [1.89, 5.04, 24.39], [3.56, 2.89, 24.63], [1.75, 10.77, 24.85], [1.76, 12.75, 25.22], [7.17, 11.02, 25.37], [7.15, 12.91, 25.49], [1.79, 7.04, 25.95], [3.63, 5.03, 26.59], [1.81, 5.23, 26.3], [3.69, 0.62, 26.76], [0.02, 2.72, 26.31], [1.84, 3.25, 26.74], [5.38, 4.04, 6.79], [3.59, 4.65, 7.29], [3.59, 6.42, 7.13], [5.39, 2.24, 7.52], [3.59, 2.46, 7.53], [5.38, 0.44, 7.7], [7.18, 7.83, 8.2], [7.18, 9.71, 8.25], [5.38, 8.04, 8.48], [5.38, 9.98, 8.8], [3.59, 4.51, 9.07], [5.38, 2.38, 9.37], [3.59, 2.61, 9.61], [5.38, 11.67, 9.48], [5.38, 0.11, 9.41], [3.59, 7.18, 10.06], [3.59, 0.66, 10.05], [5.39, 7.69, 10.6], [5.38, 9.51, 10.6], [0.0, 5.22, 10.73], [5.39, 5.6, 10.95], [7.18, 3.41, 11.23], [5.38, 11.2, 11.36], [5.38, 13.1, 11.7], [3.59, 11.37, 11.77], [3.59, 13.34, 12.1], [5.39, 7.67, 12.39], [7.18, 5.48, 12.66], [5.39, 5.85, 12.91], [7.18, 1.54, 12.99], [3.59, 3.38, 13.04], [5.39, 10.4, 13.37], [5.39, 3.9, 13.58], [3.59, 10.93, 13.91], [3.59, 12.76, 13.96], [5.39, 8.45, 14.04], [3.59, 8.82, 14.29], [5.39, 6.63, 14.56], [7.18, 0.97, 14.79], [7.18, 2.93, 15.13], [5.39, 1.2, 15.17], [5.39, 3.16, 15.51], [3.59, 10.92, 15.74], [5.39, 8.72, 16.02], [3.59, 9.09, 16.26], [5.39, 4.79, 16.34], [5.39, 6.62, 16.39], [3.59, 0.23, 16.72], [3.59, 7.14, 16.93], [5.39, 0.75, 17.26], [5.39, 2.59, 17.31], [7.18, 11.69, 17.39], [5.39, 12.07, 17.64], [7.18, 9.87, 17.91], [5.39, 4.21, 18.14], [5.39, 6.17, 18.48], [3.59, 4.44, 18.53], [3.59, 6.41, 18.86], [5.39, 0.74, 19.1], [7.18, 11.96, 19.37], [5.39, 12.34, 19.61], [7.18, 8.03, 19.69], [3.59, 9.86, 19.74], [5.39, 3.48, 20.08], [5.39, 10.38, 20.28], [3.59, 4.0, 20.61], [3.59, 5.83, 20.66], [5.39, 1.52, 20.74], [3.59, 1.9, 20.99], [5.39, 13.09, 21.27], [0.01, 7.46, 21.5], [7.18, 9.4, 21.9], [5.4, 7.66, 22.03], [5.39, 9.6, 22.25], [3.62, 3.94, 22.44], [5.38, 1.75, 22.73], [3.59, 2.15, 22.95], [5.35, 11.22, 23.11], [5.38, 13.07, 23.05], [3.63, 6.73, 23.63], [3.58, 0.17, 23.65], [5.41, 7.24, 24.24], [5.38, 9.05, 24.27], [0.04, 4.75, 24.1], [5.32, 5.07, 24.43], [0.1, 2.82, 24.52], [5.37, 10.76, 24.89], [5.36, 12.66, 25.23], [3.53, 11.0, 25.42], [3.56, 12.85, 25.42], [5.53, 7.01, 26.21], [0.04, 4.88, 26.0], [5.44, 5.12, 26.29], [7.02, 0.89, 26.68], [3.62, 2.52, 26.44], [5.39, 3.22, 26.54], [2.12, 12.42, 37.9], [6.72, 13.34, 38.01], [7.12, 1.5, 35.63], [0.46, 12.05, 35.65], [0.89, 0.2, 33.34], [1.4, 10.74, 33.34], [1.82, 12.28, 31.06], [6.42, 13.23, 31.01], [6.84, 1.29, 28.75], [0.15, 11.91, 28.77], [4.17, 0.92, 37.9], [1.59, 1.84, 38.01], [1.99, 3.42, 35.63], [2.51, 0.56, 35.65], [2.94, 2.12, 33.34], [3.45, 12.66, 33.34], [3.88, 0.77, 31.05], [1.32, 1.76, 31.05], [1.7, 3.32, 28.76], [2.21, 0.48, 28.81], [0.07, 10.51, 37.9], [4.67, 11.42, 38.01], [5.07, 13.0, 35.63], [5.59, 10.14, 35.65], [6.02, 11.7, 33.34], [6.53, 8.83, 33.34], [6.97, 10.34, 31.08], [4.41, 11.35, 30.97], [4.69, 13.04, 28.48], [5.3, 10.11, 28.67], [3.14, 6.67, 37.9], [0.56, 7.59, 38.01], [0.96, 9.17, 35.63], [1.49, 6.3, 35.65], [1.91, 7.87, 33.34], [2.43, 5.0, 33.34], [2.84, 6.59, 31.05], [0.25, 7.52, 31.01], [0.63, 9.1, 28.76], [1.13, 6.22, 28.86], [5.19, 8.59, 37.9], [2.61, 9.5, 38.01], [3.02, 11.09, 35.63], [3.54, 8.22, 35.65], [3.97, 9.79, 33.34], [4.48, 6.91, 33.34], [4.91, 8.49, 30.98], [2.35, 9.43, 31.02], [2.73, 10.98, 28.77], [3.19, 8.17, 28.69], [1.09, 4.76, 37.9], [5.69, 5.67, 38.01], [6.09, 7.25, 35.63], [6.62, 4.39, 35.65], [7.04, 5.95, 33.34], [0.38, 3.08, 33.34], [0.82, 4.65, 31.14], [5.42, 5.65, 30.97], [5.71, 7.24, 28.15], [6.36, 4.28, 28.87], [6.22, 2.84, 37.9], [3.64, 3.75, 38.01], [4.04, 5.34, 35.63], [4.57, 2.47, 35.65], [4.99, 4.04, 33.34], [5.5, 1.16, 33.34], [5.97, 2.74, 31.12], [3.37, 3.74, 31.08], [3.71, 5.29, 28.57], [4.31, 2.47, 29.07]], "relaxed_positions_A": [[1.79, 4.04, 6.79], [7.18, 4.65, 7.29], [7.18, 6.42, 7.13], [1.8, 2.24, 7.52], [0.0, 2.46, 7.53], [1.79, 0.44, 7.7], [3.59, 7.83, 8.2], [3.59, 9.71, 8.25], [1.79, 8.04, 8.48], [1.79, 9.98, 8.8], [7.18, 4.51, 9.07], [1.79, 2.38, 9.37], [7.18, 2.61, 9.61], [1.79, 11.67, 9.48], [1.79, 0.11, 9.41], [0.0, 7.18, 10.06], [7.18, 0.66, 10.05], [1.8, 7.69, 10.6], [1.79, 9.51, 10.6], [3.59, 5.22, 10.73], [1.8, 5.6, 10.95], [3.59, 3.41, 11.23], [1.79, 11.2, 11.36], [1.79, 13.1, 11.7], [7.18, 11.37, 11.77], [7.18, 13.34, 12.1], [1.8, 7.67, 12.39], [3.59, 5.48, 12.66], [1.8, 5.85, 12.91], [3.59, 1.54, 12.99], [0.0, 3.38, 13.04], [1.8, 10.4, 13.37], [1.8, 3.9, 13.58], [0.0, 10.93, 13.91], [0.0, 12.76, 13.96], [1.8, 8.45, 14.04], [0.0, 8.82, 14.29], [1.8, 6.63, 14.56], [3.59, 0.97, 14.79], [3.59, 2.93, 15.13], [1.8, 1.2, 15.17], [1.8, 3.16, 15.51], [0.0, 10.92, 15.74], [1.8, 8.72, 16.02], [0.0, 9.09, 16.26], [1.8, 4.79, 16.34], [1.8, 6.62, 16.39], [0.0, 0.23, 16.72], [0.0, 7.14, 16.93], [1.8, 0.75, 17.26], [1.8, 2.59, 17.31], [3.59, 11.69, 17.39], [1.8, 12.07, 17.64], [3.59, 9.87, 17.91], [1.8, 4.21, 18.14], [1.8, 6.17, 18.48], [0.0, 4.44, 18.53], [0.0, 6.41, 18.86], [1.8, 0.74, 19.1], [3.59, 11.96, 19.37], [1.8, 12.34, 19.61], [3.59, 8.03, 19.69], [0.0, 9.86, 19.74], [1.8, 3.48, 20.08], [1.8, 10.38, 20.28], [0.0, 4.0, 20.61], [0.0, 5.83, 20.66], [1.8, 1.52, 20.74], [0.0, 1.9, 20.99], [1.78, 13.11, 21.25], [3.6, 7.44, 21.56], [3.6, 9.39, 21.89], [1.79, 7.66, 21.95], [1.8, 9.58, 22.3], [7.16, 4.01, 22.44], [1.8, 1.77, 22.68], [7.18, 2.16, 22.89], [1.79, 11.27, 23.07], [1.78, 13.11, 23.06], [7.18, 6.66, 23.67], [7.17, 0.18, 23.63], [1.82, 7.24, 24.24], [1.78, 9.1, 24.15], [3.61, 4.72, 24.03], [1.89, 5.05, 24.4], [3.56, 2.91, 24.62], [1.77, 10.76, 24.86], [1.78, 12.77, 25.21], [7.19, 11.03, 25.36], [7.17, 12.9, 25.52], [1.83, 7.05, 25.96], [3.62, 4.99, 26.54], [1.82, 5.24, 26.33], [3.78, 0.64, 26.7], [0.03, 2.73, 26.31], [1.84, 3.19, 26.77], [5.38, 4.04, 6.79], [3.59, 4.65, 7.29], [3.59, 6.42, 7.13], [5.39, 2.24, 7.52], [3.59, 2.46, 7.53], [5.38, 0.44, 7.7], [7.18, 7.83, 8.2], [7.18, 9.71, 8.25], [5.38, 8.04, 8.48], [5.38, 9.98, 8.8], [3.59, 4.51, 9.07], [5.38, 2.38, 9.37], [3.59, 2.61, 9.61], [5.38, 11.67, 9.48], [5.38, 0.11, 9.41], [3.59, 7.18, 10.06], [3.59, 0.66, 10.05], [5.39, 7.69, 10.6], [5.38, 9.51, 10.6], [0.0, 5.22, 10.73], [5.39, 5.6, 10.95], [7.18, 3.41, 11.23], [5.38, 11.2, 11.36], [5.38, 13.1, 11.7], [3.59, 11.37, 11.77], [3.59, 13.34, 12.1], [5.39, 7.67, 12.39], [7.18, 5.48, 12.66], [5.39, 5.85, 12.91], [7.18, 1.54, 12.99], [3.59, 3.38, 13.04], [5.39, 10.4, 13.37], [5.39, 3.9, 13.58], [3.59, 10.93, 13.91], [3.59, 12.76, 13.96], [5.39, 8.45, 14.04], [3.59, 8.82, 14.29], [5.39, 6.63, 14.56], [7.18, 0.97, 14.79], [7.18, 2.93, 15.13], [5.39, 1.2, 15.17], [5.39, 3.16, 15.51], [3.59, 10.92, 15.74], [5.39, 8.72, 16.02], [3.59, 9.09, 16.26], [5.39, 4.79, 16.34], [5.39, 6.62, 16.39], [3.59, 0.23, 16.72], [3.59, 7.14, 16.93], [5.39, 0.75, 17.26], [5.39, 2.59, 17.31], [7.18, 11.69, 17.39], [5.39, 12.07, 17.64], [7.18, 9.87, 17.91], [5.39, 4.21, 18.14], [5.39, 6.17, 18.48], [3.59, 4.44, 18.53], [3.59, 6.41, 18.86], [5.39, 0.74, 19.1], [7.18, 11.96, 19.37], [5.39, 12.34, 19.61], [7.18, 8.03, 19.69], [3.59, 9.86, 19.74], [5.39, 3.48, 20.08], [5.39, 10.38, 20.28], [3.59, 4.0, 20.61], [3.59, 5.83, 20.66], [5.39, 1.52, 20.74], [3.59, 1.9, 20.99], [5.39, 13.1, 21.26], [0.01, 7.45, 21.52], [7.18, 9.4, 21.88], [5.41, 7.66, 21.99], [5.39, 9.56, 22.31], [3.62, 3.97, 22.43], [5.38, 1.77, 22.71], [3.59, 2.16, 22.97], [5.38, 11.23, 23.07], [5.4, 13.08, 23.06], [3.64, 6.73, 23.62], [3.59, 0.18, 23.63], [5.42, 7.22, 24.3], [5.4, 9.06, 24.23], [0.05, 4.73, 24.11], [5.34, 5.06, 24.44], [0.12, 2.85, 24.5], [5.39, 10.76, 24.88], [5.39, 12.66, 25.18], [3.56, 11.01, 25.35], [3.58, 12.84, 25.41], [5.51, 7.02, 26.2], [0.05, 4.88, 26.02], [5.44, 5.11, 26.31], [7.0, 0.91, 26.65], [3.65, 2.53, 26.47], [5.41, 3.2, 26.55], [2.07, 12.42, 37.97], [6.67, 13.34, 38.08], [7.07, 1.5, 35.7], [0.41, 12.05, 35.72], [0.84, 0.2, 33.41], [1.35, 10.74, 33.41], [1.74, 12.3, 31.16], [6.37, 13.25, 31.06], [6.76, 1.27, 28.73], [0.09, 11.9, 28.83], [4.12, 0.92, 37.97], [1.54, 1.84, 38.08], [1.94, 3.42, 35.7], [2.46, 0.56, 35.72], [2.89, 2.12, 33.41], [3.4, 12.66, 33.41], [3.81, 0.81, 31.1], [1.25, 1.79, 31.11], [1.67, 3.33, 28.78], [2.11, 0.46, 28.98], [0.02, 10.51, 37.97], [4.62, 11.42, 38.08], [5.02, 13.0, 35.7], [5.54, 10.14, 35.72], [5.97, 11.7, 33.41], [6.48, 8.83, 33.41], [6.9, 10.35, 31.17], [4.36, 11.38, 31.04], [4.61, 13.16, 28.42], [5.24, 10.14, 28.71], [3.09, 6.67, 37.97], [0.51, 7.59, 38.08], [0.91, 9.17, 35.7], [1.44, 6.3, 35.72], [1.86, 7.87, 33.41], [2.38, 5.0, 33.41], [2.78, 6.63, 31.08], [0.2, 7.52, 31.08], [0.56, 9.1, 28.87], [1.11, 6.24, 28.86], [5.14, 8.59, 37.97], [2.56, 9.5, 38.08], [2.97, 11.09, 35.7], [3.49, 8.22, 35.72], [3.92, 9.79, 33.41], [4.43, 6.91, 33.41], [4.84, 8.52, 31.02], [2.29, 9.44, 31.09], [2.68, 11.05, 28.9], [3.14, 8.27, 28.74], [1.04, 4.76, 37.97], [5.64, 5.67, 38.08], [6.04, 7.25, 35.7], [6.57, 4.39, 35.72], [6.99, 5.95, 33.41], [0.32, 3.08, 33.41], [0.75, 4.68, 31.19], [5.37, 5.64, 31.05], [5.67, 7.26, 28.19], [6.34, 4.33, 28.9], [6.17, 2.84, 37.97], [3.59, 3.75, 38.08], [3.99, 5.34, 35.7], [4.52, 2.47, 35.72], [4.94, 4.04, 33.41], [5.45, 1.16, 33.41], [5.89, 2.77, 31.14], [3.31, 3.76, 31.14], [3.69, 5.3, 28.61], [4.26, 2.5, 29.1]], "largest_force_eV_per_A": 0.053}, "notes_on_the_results": {"warnings": ["Al₂TiO₅'s bare levels, and so the dipole, are those of its partly filled plane, and may be far from a real surface's. So may the line-up, where the crystals hardly bond.", "The Fermi level has reached r²SCAN's own conduction band, whose carriers hold it back, so the barriers are less sure. The edges are read just behind the relaxed atoms."]}, "run_times": ["structure search with the learned potential PET-MAD and D3 (262 atoms): 755 s on 16 vCPUs (AMD EPYC).", "r²SCAN+rVV10 potentials and edges of a bulk crystal in our DFT code (16 atoms): 7 s on 16 vCPUs (AMD EPYC).", "HSE06 band edges of a bulk crystal in our DFT code (16 atoms): 11 s on 16 vCPUs (AMD EPYC).", "r²SCAN+rVV10 relaxation of a slab in our DFT code, 3 runs (70 to 262 atoms): 31 to 2,072 s each on 16 vCPUs (AMD EPYC, Intel Xeon).", "r²SCAN+rVV10 single point of a slab in our DFT code, 2 runs (192 to 262 atoms): 144 to 527 s each on 60 vCPUs (Intel Xeon).", "r²SCAN+rVV10 single point of a slab in our DFT code (70 atoms): 102 s on 16 vCPUs (AMD EPYC)."]}